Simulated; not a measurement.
{"material": "Pmmn Cu₃Ge(100) on 4H SiC(10-10)", "family": "metals on semiconductors and insulators", "design": {"substrate": "SiC 4H", "film": "Cu3Ge", "fit": 1}, "method": "One abrupt interface between two stoichiometric slabs in vacuum, at 0 K, with the film strained to the substrate. Indices are on the axes of each space group's standard setting. Each crystal was relaxed beforehand in r²SCAN+rVV10 in VASP. The learned potential PET-MAD ranked its faces and endings, and with D3 chose the arrangement, and but for magnetic metals and some other magnets set the film's thinning and inner displacements and each slab's far face, which DFT holds as they are. r²SCAN+rVV10 in our DFT code (PAW, 480 eV, dipole correction) relaxed up to 6 Å on each side of the interface, and the same atoms of each slab alone, for up to three pairs of endings. The values are those of the pair with the highest work of separation less the cost of its two cuts, which is the potential's less what the bare slabs gain in DFT. Band edges are those of the unstrained bulk crystals in HSE06, plus any spin–orbit shift from r²SCAN in VASP, lined up by the atoms' potentials in each slab's middle, and followed to the interface along any field there.", "check_against_measurements": {"summary": "The barriers were compared with published measurements on 249 pairs, whatever face was measured and with a pair's two barriers related by its measured gap, and were 0.45 eV off for electrons and 0.53 for holes (root mean square), with the largest misses on wide gaps. Their differences between two substrates under one metal beat predicting none, though for electrons only narrowly without the gaps of over 5 eV, but those between two metals on one substrate didn't: they were 0.44 eV off against 0.38, though 70% of those measured at 0.2 eV or more had the right sign. The works were compared with those of 62 pairs, mostly from liquid drops on ceramics or glass and then raised by 28% (the median by which the solid metals' calculated surface energies exceed their liquids' measured surface tensions), and were 0.76 J/m² too high on average, most of all on nitrides, SiC and diamond, and their differences were worse than predicting none (1.04 against 0.54 J/m²). The dipole is unchecked. Where two metals' barriers were calculated to differ by 0.65 eV or more, the measured difference was typically a third of that, so a ranking of metals is the calculation's, and may not hold in real contacts. The 25 electron barriers that were calculated at 0.6 eV or less, with 1.5 eV or more for holes, were 0.5 eV too low on average. About a fifth of the library was added after this comparison: most of its magnets, ordered alloys and semimetals, every crystal of over 24 atoms, and those with Pr, Nd or a noble gas. Eleven electron barriers with those metals, seven of them Cr's, were then 0.77 eV off, or 0.43 without Cr on BN, which was 2.2 eV too low. Three more were stopped unfinished.", "properties": {"electron barrier": {"bar": "missed, with an error in a change of substrate of 0.63 eV, against a bar of 0.40 and 1.31 for predicting no change", "least_change_taken_as_resolved": "0.65 eV"}, "hole barrier": {"bar": "missed, with an error in a change of substrate of 0.80 eV, against a bar of 0.40 and 1.71 for predicting no change", "least_change_taken_as_resolved": "0.8 eV"}}, "failed": {"a barrier's change between two metals on one substrate": "an error of 0.44 eV, against a bar of 0.40 and 0.38 for predicting no change", "work of separation": "an error in a change of 1.04 J/m², against a bar of 0.45 and 0.54 for predicting no change"}}, "known_limit": "Against measurements of liquid metals on crystals with a gap, this method's works of separation did worse than predicting no change. They are those of ideal, clean faces, and can be many times the measured ones, above all on diamond, SiC and nitrides.", "warnings": ["Nothing tests how far the two crystals would react in time, or whether this interface could be grown. Other faces, endings or oxygen contents can give very different values."], "caution": "Some of these results are doubtful; see the notes after them.", "substrate": {"formula": "SiC", "space_group": "P6_3mc (4H)", "lattice_lengths_A": [3.074, 3.074, 10.063], "face": "(10-10)", "cells_in_the_ending": 1, "outer_planes_before_relaxing": "SiC, Si₂C₂ at 0.9 Å, SiC at 1.8 Å, SiC at 2.7 Å", "on_the_relaxed_bare_face": "each element's outermost atom lies at a depth of 0.0 Å for C and 0.1 Å for Si", "hse06_gap_eV": 3.14, "r2scan_rvv10_gap_without_spin_orbit_coupling_eV": 2.57, "spin_orbit_coupling_included": false, "bare_ionisation_energy_eV": 6.39, "bare_electron_affinity_eV": 3.25}, "film": {"formula": "Cu3Ge", "space_group": "Pmmn", "lattice_lengths_A": [4.158, 5.218, 4.519], "face": "(100)", "cells_in_the_ending": 1, "outer_planes_before_relaxing": "Cu₃Ge, Cu₃Ge at 2.1 Å", "on_the_relaxed_bare_face": "each element's outermost atom lies at a depth of 0.0 Å for Ge and 0.1 Å for Cu", "note": "The lattice lengths are the unstrained crystal's, and the bare levels the strained film's.", "bare_work_function_eV": 4.9}, "fit": "4 cells of Cu₃Ge(100) on 3 of SiC(10-10), with [001] along [1-210], in 92.8 Å² and 264 atoms; the film is strained by +2.0% and −3.6% in the plane and +0.9% along its normal", "values": {"electron_barrier_eV": 1.79, "hole_barrier_eV": 1.35, "work_of_separation_J_per_m2": 2.57, "shortest_distance_across_A": 1.98, "interface_dipole_eV": -0.15}, "standard_errors": {}, "definitions": {"electron_barrier_eV": "The substrate's conduction edge less the Fermi level.", "hole_barrier_eV": "The Fermi level less the substrate's valence edge.", "work_of_separation_J_per_m2": "The energy to part the interface into two relaxed slabs, with the film still strained.", "shortest_distance_across_A": "The shortest distance between an atom of the substrate and one of the film.", "interface_dipole_eV": "How far joining raises the film's levels against the substrate's, from where a common vacuum level puts them."}, "search": ["the learned potential PET-MAD, with D3's dispersion, relaxed 32 placings, and has a work of separation of 2.88 J/m² for this one", "SiC ends, before relaxing and in one cell of its face, in SiC, Si₂C₂ at 0.9 Å, SiC at 1.8 Å, SiC at 2.7 Å", "Cu₃Ge ends, before relaxing and in one cell of its face, in Cu₃Ge, Cu₃Ge at 2.1 Å"], "other_endings": [], "bonding": "shortest distance across 1.98 Å (Ge–C, the film's atom first); contacts within 1.17 times their covalent radii and 0.7 Å of both atoms' shortest: Ge–C 2.2 per nm² at 1.98–1.99 Å, Cu–C 7.5 per nm² at 2.03–2.43 Å, Cu–Si 9.7 per nm² at 2.28–2.82 Å, Ge–Si 2.2 per nm² at 2.37–2.39 Å", "structure": {"cell_A": [[9.222, 0.0, 0.0], [0.0, 10.063, 0.0], [0.0, 0.0, 43.2]], "symbols": "Si C Si Si C C Si C Si C Si Si C C Si C Si C Si Si C C Si C Si C Si Si C C Si C Si C Si Si C C Si C Si C Si Si C C Si C Si C Si Si C C Si C Si C Si Si C C Si C Si C Si Si C C Si C Si C Si Si C C Si C Si C Si Si C C Si C Si C Si Si C C Si C Si C Si Si C C Si C Si C Si Si C C Si C Si C Si Si C C Si C Si C Si Si C C Si C Si C Si Si C C Si C Si C Si Si C C Si C Si C Si Si C C Si C Si C Si Si C C Si C Si C Si Si C C Si C Cu Cu Cu Ge Cu Cu Cu Ge Cu Cu Cu Ge Cu Cu Cu Ge Cu Cu Cu Ge Cu Cu Cu Ge Cu Cu Cu Ge Cu Cu Cu Ge Cu Cu Cu Ge Cu Cu Cu Ge Cu Cu Cu Ge Cu Cu Cu Ge Cu Cu Cu Ge Cu Cu Cu Ge Cu Cu Cu Ge Cu Cu Cu Ge Cu Cu Cu Ge Cu Cu Cu Ge Cu Cu Cu Ge Cu Cu Cu Ge Cu Cu Cu Ge Cu Cu Cu Ge Cu Cu Cu Ge Cu Cu Cu Ge", "substrate_atoms": 168, "positions_from_the_learned_potential_A": [[1.54, 2.4, 6.7], [1.54, 0.69, 6.64], [3.07, 9.98, 7.25], [3.07, 5.07, 7.55], [3.07, 8.19, 7.48], [3.07, 3.26, 7.26], [1.54, 7.62, 8.22], [1.54, 5.69, 8.29], [0.0, 2.47, 9.2], [9.22, 0.63, 9.16], [1.54, 0.0, 10.04], [1.54, 5.05, 10.1], [1.54, 8.18, 10.07], [1.54, 3.17, 10.02], [3.07, 7.58, 10.93], [3.07, 5.66, 10.94], [1.54, 2.52, 11.83], [1.54, 0.62, 11.83], [3.07, 0.0, 12.72], [3.07, 5.03, 12.72], [3.07, 8.18, 12.72], [3.07, 3.15, 12.72], [1.54, 7.55, 13.6], [1.54, 5.66, 13.6], [0.0, 2.52, 14.49], [0.0, 0.62, 14.49], [1.54, 0.0, 15.38], [1.54, 5.03, 15.38], [1.54, 8.18, 15.38], [1.54, 3.15, 15.38], [3.07, 7.55, 16.27], [3.07, 5.66, 16.27], [1.54, 2.52, 17.15], [1.54, 0.62, 17.15], [3.07, 0.0, 18.04], [3.07, 5.03, 18.04], [3.07, 8.18, 18.04], [3.07, 3.15, 18.04], [1.54, 7.55, 18.93], [1.54, 5.66, 18.93], [0.0, 2.52, 19.83], [9.22, 0.63, 19.83], [1.54, 0.01, 20.72], [1.54, 5.03, 20.7], [1.55, 8.19, 20.69], [1.54, 3.14, 20.71], [3.08, 7.54, 21.57], [3.07, 5.65, 21.59], [1.56, 2.53, 22.51], [1.54, 0.64, 22.5], [0.01, 0.0, 23.41], [0.0, 5.06, 23.37], [0.01, 8.18, 23.28], [0.02, 3.2, 23.33], [1.53, 7.5, 24.12], [1.56, 5.66, 24.25], [4.61, 2.4, 6.7], [4.61, 0.69, 6.64], [6.15, 9.98, 7.25], [6.15, 5.07, 7.55], [6.15, 8.19, 7.48], [6.15, 3.26, 7.26], [4.61, 7.62, 8.22], [4.61, 5.69, 8.29], [3.07, 2.47, 9.2], [3.07, 0.63, 9.16], [4.61, 0.0, 10.04], [4.61, 5.05, 10.1], [4.61, 8.18, 10.07], [4.61, 3.17, 10.02], [6.15, 7.58, 10.93], [6.15, 5.66, 10.94], [4.61, 2.52, 11.83], [4.61, 0.62, 11.83], [6.15, 0.0, 12.72], [6.15, 5.03, 12.72], [6.15, 8.18, 12.72], [6.15, 3.15, 12.72], [4.61, 7.55, 13.6], [4.61, 5.66, 13.6], [3.07, 2.52, 14.49], [3.07, 0.62, 14.49], [4.61, 0.0, 15.38], [4.61, 5.03, 15.38], [4.61, 8.18, 15.38], [4.61, 3.15, 15.38], [6.15, 7.55, 16.27], [6.15, 5.66, 16.27], [4.61, 2.52, 17.15], [4.61, 0.62, 17.15], [6.15, 0.0, 18.04], [6.15, 5.03, 18.04], [6.15, 8.18, 18.04], [6.15, 3.15, 18.04], [4.61, 7.55, 18.93], [4.61, 5.66, 18.93], [3.07, 2.52, 19.82], [3.07, 0.63, 19.82], [4.61, 0.01, 20.71], [4.61, 5.03, 20.7], [4.6, 8.19, 20.68], [4.6, 3.15, 20.7], [6.15, 7.54, 21.52], [6.16, 5.67, 21.56], [4.59, 2.53, 22.49], [4.61, 0.64, 22.49], [3.08, 0.04, 23.42], [3.09, 4.99, 23.38], [3.08, 8.21, 23.36], [3.07, 3.12, 23.4], [4.64, 7.48, 24.1], [4.6, 5.66, 24.18], [7.68, 2.4, 6.7], [7.68, 0.69, 6.64], [9.22, 9.98, 7.25], [9.22, 5.07, 7.55], [9.22, 8.19, 7.48], [9.22, 3.26, 7.26], [7.68, 7.62, 8.22], [7.68, 5.69, 8.29], [6.15, 2.47, 9.2], [6.15, 0.63, 9.16], [7.68, 0.0, 10.04], [7.68, 5.05, 10.1], [7.68, 8.18, 10.07], [7.68, 3.17, 10.02], [9.22, 7.58, 10.93], [9.22, 5.66, 10.94], [7.68, 2.52, 11.83], [7.68, 0.62, 11.83], [9.22, 0.0, 12.72], [9.22, 5.03, 12.72], [9.22, 8.18, 12.72], [9.22, 3.15, 12.72], [7.68, 7.55, 13.6], [7.68, 5.66, 13.6], [6.15, 2.52, 14.49], [6.15, 0.62, 14.49], [7.68, 0.0, 15.38], [7.68, 5.03, 15.38], [7.68, 8.18, 15.38], [7.68, 3.15, 15.38], [9.22, 7.55, 16.27], [9.22, 5.66, 16.27], [7.68, 2.52, 17.15], [7.68, 0.62, 17.15], [9.22, 0.0, 18.04], [9.22, 5.03, 18.04], [9.22, 8.18, 18.04], [9.22, 3.15, 18.04], [7.68, 7.55, 18.93], [7.68, 5.66, 18.93], [6.15, 2.52, 19.83], [6.15, 0.63, 19.83], [7.68, 0.02, 20.73], [7.69, 5.02, 20.7], [7.69, 8.2, 20.68], [7.69, 3.14, 20.73], [0.0, 7.54, 21.53], [0.0, 5.67, 21.58], [7.68, 2.53, 22.54], [7.68, 0.64, 22.55], [6.13, 10.06, 23.41], [6.14, 5.06, 23.36], [6.15, 8.19, 23.25], [6.12, 3.2, 23.31], [7.68, 7.56, 24.09], [7.68, 5.69, 24.25], [8.47, 8.22, 36.44], [6.17, 4.46, 36.4], [6.18, 6.96, 36.4], [8.46, 5.71, 36.56], [5.31, 5.7, 34.33], [7.66, 4.47, 34.34], [7.67, 6.95, 34.34], [5.39, 8.22, 34.37], [8.47, 8.22, 32.27], [6.17, 4.44, 32.27], [6.16, 6.97, 32.27], [8.44, 5.7, 32.24], [5.35, 5.71, 30.23], [7.63, 4.41, 30.19], [7.64, 6.94, 30.2], [5.35, 8.25, 30.21], [8.44, 8.14, 28.14], [6.16, 4.46, 28.1], [6.08, 6.99, 28.21], [8.43, 5.61, 28.16], [4.85, 4.94, 26.04], [7.51, 4.26, 25.97], [7.43, 6.68, 26.18], [5.33, 8.18, 26.25], [8.47, 3.19, 36.44], [6.17, 9.49, 36.4], [6.18, 1.92, 36.4], [8.46, 0.68, 36.56], [5.31, 0.67, 34.33], [7.66, 9.5, 34.34], [7.67, 1.92, 34.34], [5.39, 3.19, 34.37], [8.47, 3.19, 32.27], [6.17, 9.47, 32.27], [6.16, 1.94, 32.27], [8.44, 0.67, 32.24], [5.35, 0.69, 30.19], [7.66, 9.47, 30.17], [7.67, 1.91, 30.17], [5.34, 3.19, 30.15], [8.48, 3.14, 28.05], [6.21, 9.56, 28.1], [6.13, 1.98, 28.12], [8.55, 0.63, 28.14], [5.44, 0.48, 25.74], [7.66, 9.18, 25.97], [7.59, 1.63, 26.16], [5.7, 2.78, 25.25], [3.86, 8.22, 36.44], [1.56, 4.46, 36.4], [1.57, 6.96, 36.4], [3.84, 5.71, 36.56], [0.7, 5.7, 34.33], [3.05, 4.47, 34.34], [3.06, 6.95, 34.34], [0.78, 8.22, 34.37], [3.86, 8.22, 32.27], [1.55, 4.44, 32.27], [1.55, 6.97, 32.27], [3.83, 5.7, 32.24], [0.73, 5.67, 30.22], [3.05, 4.44, 30.19], [3.04, 6.97, 30.19], [0.79, 8.25, 30.22], [3.68, 8.2, 28.0], [1.6, 4.37, 28.13], [1.46, 6.93, 28.23], [3.86, 5.68, 28.18], [0.5, 5.39, 26.09], [2.4, 3.94, 25.76], [2.73, 6.39, 26.19], [0.89, 8.26, 26.3], [3.86, 3.19, 36.44], [1.56, 9.49, 36.4], [1.57, 1.92, 36.4], [3.84, 0.68, 36.56], [0.7, 0.67, 34.33], [3.05, 9.5, 34.34], [3.06, 1.92, 34.34], [0.78, 3.19, 34.37], [3.86, 3.19, 32.27], [1.55, 9.47, 32.27], [1.55, 1.94, 32.27], [3.83, 0.67, 32.24], [0.78, 0.7, 30.2], [3.09, 9.51, 30.15], [3.01, 1.96, 30.01], [0.77, 3.16, 30.14], [3.87, 3.24, 27.76], [1.62, 9.66, 28.13], [1.75, 2.0, 27.32], [3.93, 0.74, 27.99], [0.58, 0.5, 25.69], [2.98, 9.76, 25.96], [3.33, 1.88, 25.06], [0.24, 2.81, 25.3]], "relaxed_positions_A": [[1.54, 2.4, 6.7], [1.54, 0.69, 6.64], [3.07, 9.98, 7.25], [3.07, 5.07, 7.55], [3.07, 8.19, 7.48], [3.07, 3.26, 7.26], [1.54, 7.62, 8.22], [1.54, 5.69, 8.29], [0.0, 2.47, 9.2], [9.22, 0.63, 9.16], [1.54, 0.0, 10.04], [1.54, 5.05, 10.1], [1.54, 8.18, 10.07], [1.54, 3.17, 10.02], [3.07, 7.58, 10.93], [3.07, 5.66, 10.94], [1.54, 2.52, 11.83], [1.54, 0.62, 11.83], [3.07, 0.0, 12.72], [3.07, 5.03, 12.72], [3.07, 8.18, 12.72], [3.07, 3.15, 12.72], [1.54, 7.55, 13.6], [1.54, 5.66, 13.6], [0.0, 2.52, 14.49], [0.0, 0.62, 14.49], [1.54, 0.0, 15.38], [1.54, 5.03, 15.38], [1.54, 8.18, 15.38], [1.54, 3.15, 15.38], [3.07, 7.55, 16.27], [3.07, 5.66, 16.27], [1.54, 2.52, 17.15], [1.54, 0.62, 17.15], [3.07, 0.0, 18.04], [3.07, 5.03, 18.04], [3.07, 8.18, 18.04], [3.07, 3.15, 18.04], [1.54, 7.55, 18.93], [1.54, 5.66, 18.93], [0.0, 2.52, 19.82], [9.22, 0.63, 19.83], [1.54, 0.01, 20.72], [1.54, 5.03, 20.71], [1.55, 8.18, 20.7], [1.54, 3.14, 20.71], [3.08, 7.54, 21.58], [3.07, 5.65, 21.6], [1.56, 2.52, 22.5], [1.54, 0.63, 22.51], [0.02, -0.01, 23.42], [-0.0, 5.06, 23.38], [0.01, 8.17, 23.29], [0.02, 3.19, 23.34], [1.53, 7.49, 24.15], [1.56, 5.64, 24.25], [4.61, 2.4, 6.7], [4.61, 0.69, 6.64], [6.15, 9.98, 7.25], [6.15, 5.07, 7.55], [6.15, 8.19, 7.48], [6.15, 3.26, 7.26], [4.61, 7.62, 8.22], [4.61, 5.69, 8.29], [3.07, 2.47, 9.2], [3.07, 0.63, 9.16], [4.61, 0.0, 10.04], [4.61, 5.05, 10.1], [4.61, 8.18, 10.07], [4.61, 3.17, 10.02], [6.15, 7.58, 10.93], [6.15, 5.66, 10.94], [4.61, 2.52, 11.83], [4.61, 0.62, 11.83], [6.15, 0.0, 12.72], [6.15, 5.03, 12.72], [6.15, 8.18, 12.72], [6.15, 3.15, 12.72], [4.61, 7.55, 13.6], [4.61, 5.66, 13.6], [3.07, 2.52, 14.49], [3.07, 0.62, 14.49], [4.61, 0.0, 15.38], [4.61, 5.03, 15.38], [4.61, 8.18, 15.38], [4.61, 3.15, 15.38], [6.15, 7.55, 16.27], [6.15, 5.66, 16.27], [4.61, 2.52, 17.15], [4.61, 0.62, 17.15], [6.15, 0.0, 18.04], [6.15, 5.03, 18.04], [6.15, 8.18, 18.04], [6.15, 3.15, 18.04], [4.61, 7.55, 18.93], [4.61, 5.66, 18.93], [3.07, 2.52, 19.82], [3.07, 0.63, 19.82], [4.61, 0.0, 20.71], [4.61, 5.03, 20.7], [4.6, 8.18, 20.69], [4.61, 3.14, 20.69], [6.15, 7.54, 21.52], [6.15, 5.66, 21.57], [4.59, 2.53, 22.48], [4.61, 0.63, 22.49], [3.08, 0.05, 23.45], [3.09, 4.98, 23.38], [3.08, 8.2, 23.39], [3.07, 3.12, 23.38], [4.64, 7.47, 24.15], [4.6, 5.64, 24.22], [7.68, 2.4, 6.7], [7.68, 0.69, 6.64], [9.22, 9.98, 7.25], [9.22, 5.07, 7.55], [9.22, 8.19, 7.48], [9.22, 3.26, 7.26], [7.68, 7.62, 8.22], [7.68, 5.69, 8.29], [6.15, 2.47, 9.2], [6.15, 0.63, 9.16], [7.68, 0.0, 10.04], [7.68, 5.05, 10.1], [7.68, 8.18, 10.07], [7.68, 3.17, 10.02], [9.22, 7.58, 10.93], [9.22, 5.66, 10.94], [7.68, 2.52, 11.83], [7.68, 0.62, 11.83], [9.22, 0.0, 12.72], [9.22, 5.03, 12.72], [9.22, 8.18, 12.72], [9.22, 3.15, 12.72], [7.68, 7.55, 13.6], [7.68, 5.66, 13.6], [6.15, 2.52, 14.49], [6.15, 0.62, 14.49], [7.68, 0.0, 15.38], [7.68, 5.03, 15.38], [7.68, 8.18, 15.38], [7.68, 3.15, 15.38], [9.22, 7.55, 16.27], [9.22, 5.66, 16.27], [7.68, 2.52, 17.15], [7.68, 0.62, 17.15], [9.22, 0.0, 18.04], [9.22, 5.03, 18.04], [9.22, 8.18, 18.04], [9.22, 3.15, 18.04], [7.68, 7.55, 18.93], [7.68, 5.66, 18.93], [6.15, 2.52, 19.82], [6.15, 0.63, 19.83], [7.69, 0.01, 20.73], [7.69, 5.02, 20.71], [7.69, 8.19, 20.68], [7.69, 3.14, 20.72], [0.0, 7.54, 21.54], [0.0, 5.66, 21.58], [7.68, 2.53, 22.53], [7.69, 0.63, 22.55], [6.13, 10.05, 23.4], [6.14, 5.05, 23.38], [6.13, 8.17, 23.27], [6.13, 3.19, 23.31], [7.67, 7.55, 24.1], [7.68, 5.68, 24.26], [8.48, 8.23, 36.53], [6.18, 4.46, 36.49], [6.18, 6.96, 36.49], [8.46, 5.71, 36.66], [5.32, 5.71, 34.43], [7.67, 4.47, 34.44], [7.68, 6.95, 34.44], [5.4, 8.23, 34.46], [8.48, 8.23, 32.37], [6.17, 4.45, 32.36], [6.17, 6.97, 32.37], [8.45, 5.71, 32.34], [5.35, 5.73, 30.29], [7.62, 4.44, 30.27], [7.64, 6.96, 30.27], [5.35, 8.25, 30.28], [8.44, 8.18, 28.18], [6.13, 4.46, 28.16], [6.09, 7.01, 28.24], [8.4, 5.63, 28.21], [4.8, 4.82, 26.07], [7.5, 4.28, 26.03], [7.48, 6.71, 26.22], [5.35, 8.22, 26.27], [8.48, 3.2, 36.53], [6.18, 9.49, 36.49], [6.18, 1.93, 36.49], [8.46, 0.68, 36.66], [5.32, 0.68, 34.43], [7.67, 9.51, 34.44], [7.68, 1.92, 34.44], [5.4, 3.2, 34.46], [8.48, 3.2, 32.37], [6.17, 9.48, 32.36], [6.17, 1.94, 32.37], [8.45, 0.68, 32.34], [5.35, 0.68, 30.27], [7.64, 9.48, 30.25], [7.66, 1.92, 30.27], [5.33, 3.2, 30.25], [8.45, 3.17, 28.16], [6.22, 9.58, 28.14], [6.11, 1.99, 28.22], [8.54, 0.66, 28.23], [5.46, 0.49, 25.73], [7.66, 9.21, 25.97], [7.59, 1.68, 26.29], [5.76, 2.75, 25.2], [3.87, 8.23, 36.53], [1.57, 4.46, 36.49], [1.57, 6.96, 36.49], [3.85, 5.71, 36.66], [0.71, 5.71, 34.43], [3.06, 4.47, 34.44], [3.07, 6.95, 34.44], [0.79, 8.23, 34.46], [3.87, 8.23, 32.37], [1.56, 4.45, 32.36], [1.56, 6.97, 32.37], [3.83, 5.71, 32.34], [0.73, 5.69, 30.29], [3.04, 4.46, 30.25], [3.04, 6.98, 30.25], [0.8, 8.24, 30.3], [3.69, 8.23, 28.03], [1.56, 4.39, 28.2], [1.48, 6.94, 28.26], [3.88, 5.7, 28.21], [0.49, 5.42, 26.13], [2.34, 3.95, 25.82], [2.77, 6.38, 26.2], [0.91, 8.28, 26.32], [3.87, 3.2, 36.53], [1.57, 9.49, 36.49], [1.57, 1.93, 36.49], [3.85, 0.68, 36.66], [0.71, 0.68, 34.43], [3.06, 9.51, 34.44], [3.07, 1.92, 34.44], [0.79, 3.2, 34.46], [3.87, 3.2, 32.37], [1.56, 9.48, 32.36], [1.56, 1.94, 32.37], [3.83, 0.68, 32.34], [0.78, 0.68, 30.27], [3.07, 9.52, 30.22], [3.02, 1.96, 30.14], [0.8, 3.16, 30.23], [3.81, 3.24, 27.87], [1.61, 9.66, 28.16], [1.7, 2.02, 27.31], [3.91, 0.77, 28.05], [0.55, 0.49, 25.7], [2.97, 9.87, 26.0], [3.34, 1.95, 25.06], [0.2, 2.79, 25.28]], "largest_force_eV_per_A": 0.014}, "notes_on_the_results": {"warnings": ["Alone, the slab of SiC has states deep in its gap, as a face that isn't fully reconstructed does. Its bare levels, the dipole and the work may therefore be far from a real surface's, and so may the line-up where the crystals hardly bond."]}, "run_times": ["structure search with the learned potential PET-MAD and D3 (264 atoms): 979 s on 16 vCPUs (AMD EPYC).", "r²SCAN+rVV10 potentials and edges of a bulk crystal in our DFT code (8 atoms): 9 s on 16 vCPUs (AMD EPYC).", "HSE06 band edges of a bulk crystal in our DFT code (8 atoms): 6 s on 16 vCPUs (AMD EPYC).", "r²SCAN+rVV10 relaxation of a slab in our DFT code, 3 runs (96 to 264 atoms): 91 to 1,139 s each on 16 vCPUs (AMD EPYC).", "r²SCAN+rVV10 single point of a slab in our DFT code (264 atoms): 627 s on 60 vCPUs (Intel Xeon).", "r²SCAN+rVV10 single point of a slab in our DFT code, 2 runs (96 to 168 atoms): 95 to 116 s each on 16 vCPUs (AMD EPYC)."]}